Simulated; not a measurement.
{"series": "Covers on the 0.70 nm (110) film of Ta (bcc)", "what_changes": "the element on its upper face, at 6.5 atoms per nm²", "about": "These values are gathered from the members' own records, and the series may have further members that aren't given here. A pair of members is compared in the methods that have both. The methods disagree on it if two put it in opposite orders, each by more than any stated margin, and it's otherwise too close to tell if one is within that margin. Signs are counted likewise. A percentage is null where the mean size is within the margin. Agreement between methods doesn't show that they're right.", "quantities": [{"quantity": "the change in the ballistic conductance along [1-1-1], in % of the bare film's", "methods_and_checks": ["Plane-wave DFT in VASP, for perfect, free-standing cuts through the crystal, relaxed in r²SCAN, and scaled to each other method's lattice. The cover has one atom in every 2 repeats of the bare film, or 6.5 per nm². It's perfectly ordered, so it changes the bands but scatters nothing. Its atoms lie 3.3 Å apart, in rows that are 4.7 Å apart and run at 55° to [1-1-1] and 0° to [001]. PBEsol+SOC has spin–orbit coupling. Sizes are nominal. The ballistic conductance counts the open channels at 300 K, and isn't a resistivity. It hasn't been checked against measurements."], "members": [{"member": "Cl", "r²SCAN": -28.0, "PBEsol": -29.0, "RPBE": -28.0, "PBEsol+SOC": -27.0}, {"member": "N", "r²SCAN": -39.0, "PBEsol": -39.0, "RPBE": -39.0, "PBEsol+SOC": -38.0}, {"member": "O", "r²SCAN": -38.0, "PBEsol": -38.0, "RPBE": -38.0, "PBEsol+SOC": -36.0}], "agreement": {"margin": 3.0, "all methods": {"on_each_member's_sign": {"agree": 3, "disagree": 0}, "on_each_pair's_order": {"agree": 2, "disagree": 0, "too_close_to_tell": 1}}, "PBEsol against r²SCAN": {"on_each_member's_sign": {"agree": 3, "disagree": 0}, "on_each_pair's_order": {"agree": 2, "disagree": 0, "too_close_to_tell": 1}, "mean_difference": -0.333, "mean_absolute_difference_as_percent_of_the_mean_size": 1.0, "mean_absolute_difference_in_changes_between_members_as_percent_of_their_mean_size": 9.1}, "RPBE against r²SCAN": {"on_each_member's_sign": {"agree": 3, "disagree": 0}, "on_each_pair's_order": {"agree": 2, "disagree": 0, "too_close_to_tell": 1}, "mean_difference": 0.0, "mean_absolute_difference_as_percent_of_the_mean_size": 0.0, "mean_absolute_difference_in_changes_between_members_as_percent_of_their_mean_size": 0.0}, "PBEsol+SOC against r²SCAN": {"on_each_member's_sign": {"agree": 3, "disagree": 0}, "on_each_pair's_order": {"agree": 2, "disagree": 0, "too_close_to_tell": 1}, "mean_difference": 1.33, "mean_absolute_difference_as_percent_of_the_mean_size": 3.8, "mean_absolute_difference_in_changes_between_members_as_percent_of_their_mean_size": 9.1}}}, {"quantity": "the change in the ballistic conductance along [001], in % of the bare film's", "methods_and_checks": ["Plane-wave DFT in VASP, for perfect, free-standing cuts through the crystal, relaxed in r²SCAN, and scaled to each other method's lattice. The cover has one atom in every 2 repeats of the bare film, or 6.5 per nm². It's perfectly ordered, so it changes the bands but scatters nothing. Its atoms lie 3.3 Å apart, in rows that are 4.7 Å apart and run at 55° to [1-1-1] and 0° to [001]. PBEsol+SOC has spin–orbit coupling. Sizes are nominal. The ballistic conductance counts the open channels at 300 K, and isn't a resistivity. It hasn't been checked against measurements."], "members": [{"member": "Cl", "r²SCAN": -27.0, "PBEsol": -30.0, "RPBE": -29.0, "PBEsol+SOC": -28.0}, {"member": "N", "r²SCAN": -42.0, "PBEsol": -44.0, "RPBE": -43.0, "PBEsol+SOC": -42.0}, {"member": "O", "r²SCAN": -42.0, "PBEsol": -43.0, "RPBE": -43.0, "PBEsol+SOC": -41.0}], "agreement": {"margin": 3.0, "all methods": {"on_each_member's_sign": {"agree": 3, "disagree": 0}, "on_each_pair's_order": {"agree": 2, "disagree": 0, "too_close_to_tell": 1}}, "PBEsol against r²SCAN": {"on_each_member's_sign": {"agree": 3, "disagree": 0}, "on_each_pair's_order": {"agree": 2, "disagree": 0, "too_close_to_tell": 1}, "mean_difference": -2.0, "mean_absolute_difference_as_percent_of_the_mean_size": 5.4, "mean_absolute_difference_in_changes_between_members_as_percent_of_their_mean_size": 13.3}, "RPBE against r²SCAN": {"on_each_member's_sign": {"agree": 3, "disagree": 0}, "on_each_pair's_order": {"agree": 2, "disagree": 0, "too_close_to_tell": 1}, "mean_difference": -1.33, "mean_absolute_difference_as_percent_of_the_mean_size": 3.6, "mean_absolute_difference_in_changes_between_members_as_percent_of_their_mean_size": 6.7}, "PBEsol+SOC against r²SCAN": {"on_each_member's_sign": {"agree": 3, "disagree": 0}, "on_each_pair's_order": {"agree": 2, "disagree": 0, "too_close_to_tell": 1}, "mean_difference": 0.0, "mean_absolute_difference_as_percent_of_the_mean_size": 1.8, "mean_absolute_difference_in_changes_between_members_as_percent_of_their_mean_size": 13.3}}}]}